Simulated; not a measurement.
{"series": "Adsorption of SiBr4 on bare oxides", "what_changes": "the oxide", "about": "These values are gathered from the members' own records, and the series may have further members that aren't given here. A pair of members is compared in the methods that have both. The methods disagree on it if two put it in opposite orders, each by more than any stated margin, and it's otherwise too close to tell if one is within that margin. Signs are counted likewise. A percentage is null where the mean size is within the margin. Agreement between methods doesn't show that they're right.", "quantities": [{"quantity": "adsorption energy, in eV", "methods_and_checks": ["Plane-wave PAW DFT, with one adsorbate in a periodic slab's cell. A learned potential proposed the poses, r²SCAN+rVV10 relaxed the best, and the other functionals took its lowest structure, which they relaxed again on metals and left as it was elsewhere, so another form may be lower in them. Each value is for the lowest structure found in which the adsorbate stays whole, counted from the clean slab and the free adsorbate, and is negative for binding. A member that reacted in every start, or in effect in its lowest structure, is missing. Reactions weren't searched for and no barrier was calculated, so a member with no remark on a lower product may be only metastable too. Members can also differ in their cell, as each one's coverage shows, and unlike surfaces in their slab's thickness and in how fully they're ended."], "members": [{"member": "bare α-Al₂O₃(0001)", "note": "0.7 per nm²; Br partly bonded to the surface's Al at 2.91 Å; the search also met a lower product of a reaction, at -3.65 eV in r²SCAN+rVV10; its class is unchecked against measurements", "r²SCAN+rVV10": -0.81, "rev-vdW-DF2": -0.69, "RPBE-D3": -0.74, "HSE06-D3": -1.09, "ωB97M-V": -0.86}, {"member": "bare anatase TiO₂(101)", "note": "0.9 per nm²; Br bonded to the surface's Ti at 2.62 Å; the search also met a lower product of a reaction, at -1.66 eV in r²SCAN+rVV10; its class is unchecked against measurements", "r²SCAN+rVV10": -1.13, "rev-vdW-DF2": -0.84, "RPBE-D3": -0.63, "HSE06-D3": -1.44, "ωB97M-V": -1.11}, {"member": "bare monoclinic ZrO₂(-111)", "note": "0.8 per nm²; Br bonded to the surface's Zr at 3.22 Å; the search also met a lower product of a reaction, at -3.14 eV in r²SCAN+rVV10; its class is unchecked against measurements", "r²SCAN+rVV10": -0.89, "rev-vdW-DF2": -0.7, "RPBE-D3": -0.68, "HSE06-D3": -1.18, "ωB97M-V": -0.99}, {"member": "bare monoclinic HfO₂(-111)", "note": "0.8 per nm²; Br bonded to the surface's Hf at 2.81 Å, with 1 Hf–O bond of the slab opened; the search also met a lower product of a reaction, at -3.16 eV in r²SCAN+rVV10; its class is unchecked against measurements", "r²SCAN+rVV10": -1.35, "rev-vdW-DF2": -0.99, "RPBE-D3": -0.8, "HSE06-D3": -1.71, "ωB97M-V": -1.34}], "agreement": {"margin": 0.05, "all methods": {"on_each_member's_sign": {"agree": 4, "disagree": 0}, "on_each_pair's_order": {"agree": 3, "disagree": 2, "too_close_to_tell": 1}}, "rev-vdW-DF2 against r²SCAN+rVV10": {"on_each_member's_sign": {"agree": 4, "disagree": 0}, "on_each_pair's_order": {"agree": 5, "disagree": 0, "too_close_to_tell": 1}, "mean_difference": 0.24, "mean_absolute_difference_as_percent_of_the_mean_size": 23.0, "mean_absolute_difference_in_changes_between_members_as_percent_of_their_mean_size": 44.1}, "RPBE-D3 against r²SCAN+rVV10": {"on_each_member's_sign": {"agree": 4, "disagree": 0}, "on_each_pair's_order": {"agree": 3, "disagree": 2, "too_close_to_tell": 1}, "mean_difference": 0.333, "mean_absolute_difference_as_percent_of_the_mean_size": 31.8, "mean_absolute_difference_in_changes_between_members_as_percent_of_their_mean_size": 93.0}, "HSE06-D3 against r²SCAN+rVV10": {"on_each_member's_sign": {"agree": 4, "disagree": 0}, "on_each_pair's_order": {"agree": 6, "disagree": 0}, "mean_difference": -0.31, "mean_absolute_difference_as_percent_of_the_mean_size": 29.7, "mean_absolute_difference_in_changes_between_members_as_percent_of_their_mean_size": 14.0}, "ωB97M-V against r²SCAN+rVV10": {"on_each_member's_sign": {"agree": 4, "disagree": 0}, "on_each_pair's_order": {"agree": 6, "disagree": 0}, "mean_difference": -0.03, "mean_absolute_difference_as_percent_of_the_mean_size": 4.3, "mean_absolute_difference_in_changes_between_members_as_percent_of_their_mean_size": 22.6}}}]}